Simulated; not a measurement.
{"formula": "MgPd2Al9", "space_group": "I4_1/amd", "property": "plasma frequency and Fermi velocity", "method": {"name": "r²SCAN", "program": "The DFT code and BoltzTraP2 26.3.1", "known_error": "In our tests on 28 metals, its plasma frequencies missed the measured ones by 13% in the median and were mostly too high, most of all in the magnets Fe and FeSn, at 1.7 and 2.6 times the measured."}, "notes": ["BoltzTraP2 interpolated the bands from 943 irreducible k-points. The sums over the Fermi surface are at 300 K, without spin–orbit coupling. The plasma frequency is Drude's, unscreened. All electrons are taken to have one mean free path λ, which isn't calculated. Correlations that make electrons heavier are left out."], "structure": {"origin_choice": 2, "cell": {"a": 10.973, "c": 6.687}, "sites": [["Mg", "4a", 0, 0.75, 0.125], ["Pd", "8d", 0, 0, 0.5], ["Al", "4b", 0, 0.25, 0.375], ["Al", "32i", 0.1211, 0.0568, 0.1751]], "relaxed_in": "r²SCAN", "starting_structure": "a guess, made by putting other elements into a known structure and scaling its cell"}, "values": {"plasma_frequency_eV": 3.81, "rms_fermi_velocity_1e5_m_per_s": 6.08, "resistivity_times_mean_free_path_1e-16_ohm_m2": 22.2, "lowest_plasma_frequency_eV": 3.53, "highest_plasma_frequency_eV": 3.95, "resistivity_times_mean_free_path_along_best_axis_1e-16_ohm_m2": 21.3, "resistivity_times_mean_free_path_along_worst_axis_1e-16_ohm_m2": 24.1}, "ground_state": {"method": "r²SCAN", "program": "dft", "energy_above_hull_meV_per_atom": 85, "magnetic_order": "none"}, "notes_on_the_results": {"notes": ["The plasma frequency is 3.95 eV in the ab plane and 3.53 along c, with a root mean square of 3.81. On their own k-mesh, these sums have 0.25 states per eV and atom at the Fermi level.", "The resistivity times λ is 21.3 × 10⁻¹⁶ Ω m² in the ab plane and 24.1 along c, with a harmonic mean of 22.2."]}, "run_times": {"this_property": ["r²SCAN single point with band energies, 9 runs (24 atoms, 108 k-points): from 11 s (bands at 29 k-points) to 55 s (bands at 943 k-points) on 16 vCPUs (AMD EPYC), summing to 3.7 min.", "BoltzTraP2, band interpolation and Boltzmann transport, 5 runs (24 atoms): from 3 s (7 bands, 29 irreducible k-points) to 10 s (9 bands, 943 irreducible k-points) on 4 vCPUs (Intel Xeon), summing to 27 s.", "Together these used 61 vCPU-minutes."]}}